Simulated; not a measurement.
{"film": "amorphous In–Ti oxide (In:Ti = 5:1)", "defect": "one H in an oxygen vacancy", "series": "Single H atoms in oxygen vacancies in amorphous In–Ti oxide (In:Ti = 5:1), from site to site", "method": "Plane-wave PAW DFT in our DFT code, at the one k-point (¼, ¼, ¼) and at the film's own fixed lattice. r²SCAN found the structures, with the middle of a smooth cutoff at 330 eV in the searches and then at 540 eV. HSE06, DD-PBE0 and HISS are single points at those structures, at 510 eV. DD-PBE0 has 1/ε∞ = 0.24 of exact exchange, by the film's calculated ε∞, and HISS is a double range-separated hybrid. An even number of electrons was relaxed without spin, and then tested for a lower magnetic state in r²SCAN, but in the hybrids' single points only at saddles with a narrow gap, and where Ti has about a fifth or more of r²SCAN's highest filled level. \"HSE06, relaxed\" is no single point, but has each structure converged again in HSE06. At each charge DFT relaxed starting structures about the site, and for a full shell that stayed there a learned potential proposed more. The lowest form at the site was taken, which needn't be the lowest in the cell. Where hops were searched, it then settled, step by step, into any lower minimum that it reaches with its electrons kept, either over less than 0.2 eV or, if that minimum is no hop away, by a way no higher than its lowest hop. Values are for the settled form unless they say otherwise. No search was made for single electrons on one or two Ti ions, which r²SCAN may not hold. Only forms with the H on metal were searched, and a hydroxyl beside trapped electrons may lie lower, as one did by 1.1 eV in r²SCAN in a cell of amorphous SnO₂. Further electrons count as the defect's if a metal within 4.2 Å of the H has a good share of them, so their trap may be a new bond beside it. Some starts at −1 moved metals, an O or the H by 1 to 3 Å to make room for one, and how fast such a form arises is unknown. The learned potential followed up only the first round of those starts, and only where that gave a new or lower form. A hop moves an O or H by over 1.5 Å to another site, or changes what an H is bonded to. It keeps any trapped electrons at every minimum and saddle on its way, and in r²SCAN has a barrier back of at least 0.15 eV. Its barrier is r²SCAN's highest saddle over the start, with no zero-point energy or correction for images. Where it has several, those within 0.1 eV of that one were tested too, and some lower ones, as where its prefactor is large. Its rate adds the waiting time over any of them that lengthens the wait by a quarter or more in some method. An untested one may still be the slowest. A rate is along that one way, and counts no time in any minimum but the start. A hop's end may fall further. A single hop may be undone, so these aren't the activation energies of diffusion. Climbing-image nudged elastic bands (NEBs) ran towards the likeliest neighbouring minima. A saddle was sought at each hump, and any that converged was relaxed down both sides, until saddles, or NEBs with no hump, joined the two ends, or a few rounds had run. The lowest hops found are given, with each sort of end in turn. Rates are from harmonic transition-state theory with quantum modes and no thermal expansion, times Skodje and Truhlar's tunnelling factor for a parabolic barrier. A prefactor is one saddle's rate divided by exp(−barrier/kT), so it includes the zero-point energy, which the barrier leaves out. Every method's rate has r²SCAN's prefactor, in which any other mode within 15 cm⁻¹ of zero counts as 15. The modes are the whole cell's, at the lower cutoff. Structures and charges are r²SCAN's. A metal counts as bonded to O and to H within 2.65 and 2.45 Å for In and 2.55 and 2.3 Å for Ti. A bond to O is broken or made if it passes that by 0.15 Å on both sides. Coordinates are in Å from the O, the vacant site, the H or the middle of two H.", "film's_making": "The film is modelled by 6 cubic and periodic cells of 155 atoms, with no surface and no hydrogen of their own. They're fully oxidised (In at +3, Ti at +4), so no cation dopes them, and they have no carriers. A learned potential cooled each from a melt, at 30 K/ps from 1,900 to 700 K, at no pressure. Its cations began mixed at random, and cells so small can't show whether they would separate. 1 more of this film's cells was dropped for beginning to crystallise. r²SCAN relaxed the cells to zero pressure, though a cube keeps a shear stress, mostly of 1 to 2 GPa, and aged them: it put a vacancy (neutral, and +2) or a proton at each O, or a hydride beside each metal atom, relaxed, undid that and relaxed again, and kept forms that were over 0.04 eV lower with no O–O or metal–metal bond. A wider search can still find lower ones. A sputtered or ALD film isn't made so, and its structure may differ.", "known_errors": "A random sample of defects was repeated, across some tens of amorphous oxides of In or Sn with various other cations. At the same structures, 55 r²SCAN barriers differed in VASP by 0.04 eV (root mean square; 5% of their mean). Against the RPA at the same structures, 227 barriers differed by 14% of their mean in r²SCAN, 8% in HSE06, 7% in DD-PBE0 and 18% in HISS (root mean squares). On average r²SCAN's were 7% lower, and HISS's 7% higher. The following tests are of the same methods in amorphous In–Ga–Zn oxides, and not in this film. At 34 sites r²SCAN's search was repeated with twice the effort and another seed. Of their 50 lowest barriers, 37 stayed within 0.05 eV. The rest moved by a median of 24%, and three several-fold, mostly as the defect began in another form. At the full cutoff and with opposite finite differences, 12 hops' r²SCAN prefactors moved by 0.08 of a decade (root mean square; 20%), but the harmonic approximation itself wasn't tested. Converged again in cells eight times as large, in r²SCAN at the lower cutoff, 61 barriers moved by 0.10 eV (root mean square; 12% of their mean), and most where the defect rearranges the film widely. Nine more had saddles whose filled level lay over r²SCAN's conduction edge or within 0.3 eV of it, and at least four of those ionised. Even with their electrons kept at the defect, the nine fell by 25% on average (17% in HSE06 at those structures), and two by over 75%.", "lab_check": "Nothing that this method gives for defects in this film has been checked against measurements. Against six measured amorphous oxides with Sn or Mg, HSE06's gaps were on average 31% too narrow, and HISS's and DD-PBE0's 12 and 15% off (root mean squares). What follows is of the same method in oxides of In, Ga and Zn alone. We found no measured barrier or rate that is known to be this defect's, so these values are unchecked. Models of films' anneals and transistors' drift that were built on like calculations have missed their tests against measurements.", "cell": {"atoms": "In50 Ti10 O95", "side_Å": 12.73, "film's_density_g/cm³": 6.37}, "site": "cell 2, site 94 (In4), an O that was chosen at random, apart from its cell's others", "charges": [{"charge": "+1", "start": {"vacant_O_site_in_the_perfect_film": {"its_metals_(and_how_many_O_each_has)": "In at 2.12 Å (5 O), In at 2.14 Å (5 O), In at 2.15 Å (6 O), In at 2.24 Å (5 O)", "Bader_charge_e": -1.31, "electron's_potential_energy_over_the_mean_at_O_eV": -0.01}, "hydrogen_is": "H on metal", "hydrogen": [{"nearest_O_Å": 2.607, "its_metals": "In at 1.92 Å (4 O), In at 2.09 Å (5 O)", "Bader_charge_e": -0.51}]}, "search": "36 relaxations at neighbouring places, 20 NEBs and 27 saddles", "ionising": "It can give electrons to the conduction band, as it becomes a hydroxyl. In r²SCAN the lowest such way found has its top 1.26 eV over the start. That is only an upper bound, and has no rate, since the band lies well over its true edge at this k-point. That way is lower than any hop that was found at this charge, so in r²SCAN it would probably ionise first.", "hops": [{"hop": "from H on metal to a hydroxyl", "saddles_on_the_way": 2, "H_moves_Å": [2.68], "film's_change": {"furthest_move": "O by 0.70 Å", "move_over_0.5_Å": "1 O and 2 In", "bonds_broken": "3 In–O", "bonds_made": "3 In–O"}, "saddle": {"its_unstable_mode_moves_most": "H", "hydrogen": [{"nearest_O_Å": 1.428, "next_O_Å": 2.44, "between_those_O_Å": 2.96, "nearest_O's_metals": "In at 2.18 Å (4 O), In at 2.24 Å (5 O), In at 2.31 Å (6 O)", "its_metals": "In at 1.94 Å (4 O), In at 2.04 Å (4 O), In at 2.34 Å (5 O)", "Bader_charge_e": -0.14}], "atoms_within_3.5_Å_of_the_moving_H_xyz": "H 0.00 0.00 0.00; O 0.01 -1.42 0.19; In 0.34 -0.62 -1.81; In 0.36 1.88 0.69; In -1.66 -0.69 1.49; O -0.10 0.59 2.36; O 2.58 -0.21 0.85; O -3.05 0.01 0.08; In 2.20 -2.15 0.13; O 1.92 2.33 -0.68; O -1.72 2.43 1.26; In -2.50 2.08 -0.70; O -1.16 -1.54 -2.71; In 1.82 -0.29 2.83; O 2.13 -1.69 -2.02; O 1.04 0.72 -3.20", "imaginary_wavenumber_cm⁻¹": 1385}, "end": {"hydrogen_is": "a hydroxyl", "hydrogen": [{"nearest_O_Å": 0.986, "next_O_Å": 1.75, "between_those_O_Å": 2.7, "nearest_O's_metals": "In at 2.24 Å (6 O), In at 2.27 Å (4 O)", "Bader_charge_e": 0.58}], "trapped_electrons": {"of_the_highest_filled_level": "In with 4 O has 18% (and gains 0.58 e), In with 4 O has 10% (and gains 0.35 e)", "closest_of_those_metals": "In–In at 3.13 Å, against 3.71 in the perfect film"}}, "end_over_the_start_eV": {"r²SCAN": -0.04, "HSE06": -0.06, "DD-PBE0": -0.05, "HISS": 0.24, "HSE06, relaxed": -0.08}, "barrier_eV": {"r²SCAN": 1.59, "HSE06": 1.78, "DD-PBE0": 1.78, "HISS": 2.18, "HSE06, relaxed": 1.78}, "barrier's_range_across_methods": {"eV": 0.59, "percent_of_their_mean": 32}, "repeats": [{"method": "r²SCAN in VASP 6.6.1, with its usual PAW potentials (In_d, Ti_sv, O and H), at 600 eV and at the same k-point and structures. Where a filled level lies within 0.5 eV of the conduction edge, the lower of a singlet and a triplet is taken. A charged cell's PBEsol start warns of BRMIX, as it begins from neutral atoms.", "barrier_eV": 1.53}], "zero-point_change_eV": -0.11, "rates": {"100 °C": {"prefactor_THz": 15000.0, "log10_of_the_rate_per_second": {"r²SCAN": -5.3, "HSE06": -7.9, "DD-PBE0": -7.9, "HISS": -13.3, "HSE06, relaxed": -7.9}, "range_in_decades": 8.0, "H's_rate_over_D's": 4.4}, "250 °C": {"prefactor_THz": 3400.0, "log10_of_the_rate_per_second": {"r²SCAN": 0.2, "HSE06": -1.6, "DD-PBE0": -1.6, "HISS": -5.5, "HSE06, relaxed": -1.7}, "range_in_decades": 5.7, "H's_rate_over_D's": 2.1}, "400 °C": {"prefactor_THz": 2100.0, "log10_of_the_rate_per_second": {"r²SCAN": 3.4, "HSE06": 2.0, "DD-PBE0": 2.0, "HISS": -1.0, "HSE06, relaxed": 2.0}, "range_in_decades": 4.4, "H's_rate_over_D's": 1.7}}, "notes": ["Its prefactor is unusually large, as the modes are much softer at the saddle. The harmonic rate may be too high, or another of its saddles may limit it."]}, {"hop": "from H on metal to a hydroxyl", "saddles_on_the_way": 2, "H_moves_Å": [2.4], "film's_change": {"furthest_move": "In by 1.12 Å", "move_over_0.5_Å": "2 In and 1 O", "bonds_broken": "4 In–O", "bonds_made": "6 In–O"}, "saddle": {"its_unstable_mode_moves_most": "H", "hydrogen": [{"nearest_O_Å": 1.313, "next_O_Å": 2.7, "between_those_O_Å": 2.94, "nearest_O's_metals": "In at 2.07 Å (4 O), In at 2.22 Å (6 O), In at 2.60 Å (6 O)", "its_metals": "In at 2.13 Å (4 O), In at 2.32 Å (4 O), In at 2.36 Å (6 O), In at 2.40 Å (4 O)", "Bader_charge_e": -0.04}], "atoms_within_3.5_Å_of_the_moving_H_xyz": "H 0.00 0.00 0.00; O -0.08 1.29 -0.24; In 0.99 0.04 1.89; In 1.31 0.85 -1.71; In -2.25 0.19 0.69; In 0.91 -2.17 -0.49; O 2.59 0.44 0.62; O -1.13 0.53 2.45; O -2.44 -0.81 -1.28; O 1.81 -1.09 -2.04; O -2.40 -1.93 1.31; O -2.88 1.93 -0.30", "imaginary_wavenumber_cm⁻¹": 1425}, "end": {"hydrogen_is": "a hydroxyl", "hydrogen": [{"nearest_O_Å": 0.991, "next_O_Å": 1.94, "between_those_O_Å": 2.89, "nearest_O's_metals": "In at 2.10 Å (5 O), In at 2.16 Å (6 O)", "Bader_charge_e": 0.61}], "trapped_electrons": {"of_the_highest_filled_level": "In with 4 O has 14% (and gains 0.45 e), In with 4 O has 14% (and gains 0.47 e)", "closest_of_those_metals": "In–In at 3.04 Å, against 3.71 in the perfect film"}}, "end_over_the_start_eV": {"r²SCAN": 0.42, "HSE06": 0.63, "DD-PBE0": 0.62, "HISS": 1.13, "HSE06, relaxed": 0.58}, "barrier_eV": {"r²SCAN": 1.76, "HSE06": 1.96, "DD-PBE0": 1.96, "HISS": 2.43, "HSE06, relaxed": 1.9}, "barrier's_range_across_methods": {"eV": 0.66, "percent_of_their_mean": 33}, "zero-point_change_eV": -0.15, "rates": {"100 °C": {"prefactor_THz": 2000000.0, "log10_of_the_rate_per_second": {"r²SCAN": -5.5, "HSE06": -8.2, "DD-PBE0": -8.1, "HISS": -14.5, "HSE06, relaxed": -7.4}, "range_in_decades": 9.0, "H's_rate_over_D's": 5.4}, "250 °C": {"prefactor_THz": 340000.0, "log10_of_the_rate_per_second": {"r²SCAN": 0.6, "HSE06": -1.3, "DD-PBE0": -1.3, "HISS": -5.8, "HSE06, relaxed": -0.8}, "range_in_decades": 6.4, "H's_rate_over_D's": 2.3}, "400 °C": {"prefactor_THz": 190000.0, "log10_of_the_rate_per_second": {"r²SCAN": 4.1, "HSE06": 2.6, "DD-PBE0": 2.6, "HISS": -0.9, "HSE06, relaxed": 3.0}, "range_in_decades": 5.0, "H's_rate_over_D's": 1.8}}, "notes": ["Its prefactor is unusually large, as the modes are much softer at the saddle. The harmonic rate may be too high, or another of its saddles may limit it."]}, {"hop": "H moves among the metals", "saddles_on_the_way": 1, "H_moves_Å": [4.14], "film's_change": {"furthest_move": "O by 0.56 Å", "move_over_0.5_Å": "2 O", "bonds_broken": "2 In–O", "bonds_made": "3 In–O"}, "saddle": {"its_unstable_mode_moves_most": "H", "hydrogen": [{"nearest_O_Å": 2.163, "its_metals": "In at 1.77 Å (4 O)", "Bader_charge_e": -0.39}], "atoms_within_3.5_Å_of_the_moving_H_xyz": "H 0.00 0.00 0.00; In 0.02 -0.15 -1.77; O 1.77 -0.66 1.05; O -2.00 0.56 -1.25; In 0.25 -0.89 2.36; In 1.86 1.46 1.05; O -1.90 -0.50 2.06; O 0.44 2.86 0.18; O 0.68 -2.12 -1.97; O 0.39 1.26 2.68; In -2.94 -0.72 0.26; In -1.59 2.53 -0.76; O 1.62 0.71 -2.76", "imaginary_wavenumber_cm⁻¹": 290}, "end": {"hydrogen_is": "H on metal", "hydrogen": [{"nearest_O_Å": 2.253, "its_metals": "In at 1.82 Å (4 O), In at 1.95 Å (5 O)", "Bader_charge_e": -0.42}]}, "end_over_the_start_eV": {"r²SCAN": 1.67, "HSE06": 1.67, "DD-PBE0": 1.67, "HISS": 1.77}, "barrier_eV": {"r²SCAN": 1.95, "HSE06": 1.85, "DD-PBE0": 1.86, "HISS": 1.89, "HSE06, relaxed": 1.85}, "barrier's_range_across_methods": {"eV": 0.1, "percent_of_their_mean": 5}, "zero-point_change_eV": 0.01, "rates": {"100 °C": {"prefactor_THz": 12.0, "log10_of_the_rate_per_second": {"r²SCAN": -13.2, "HSE06": -11.9, "DD-PBE0": -12.0, "HISS": -12.4, "HSE06, relaxed": -11.9}, "range_in_decades": 1.3, "H's_rate_over_D's": 1.3}, "250 °C": {"prefactor_THz": 16.0, "log10_of_the_rate_per_second": {"r²SCAN": -5.6, "HSE06": -4.6, "DD-PBE0": -4.7, "HISS": -5.0, "HSE06, relaxed": -4.7}, "range_in_decades": 1.0, "H's_rate_over_D's": 1.3}, "400 °C": {"prefactor_THz": 17.0, "log10_of_the_rate_per_second": {"r²SCAN": -1.3, "HSE06": -0.6, "DD-PBE0": -0.7, "HISS": -0.9, "HSE06, relaxed": -0.6}, "range_in_decades": 0.7, "H's_rate_over_D's": 1.3}}, "notes": ["At the end, relaxing in HSE06 led to another structure, with a move of 0.8 Å, so that has no value."]}]}], "note_on_the_runs": "A run of rough relaxations has up to four, with the time of all and the steps of the longest.", "run_times": ["rough r²SCAN relaxations of a search, in our DFT code, 9 runs (155 atoms): 362 to 1,436 s each on 4 vCPUs (AMD EPYC, Intel Xeon).", "rough r²SCAN bands, with their saddles and descents, in our DFT code, 20 runs (155 atoms): 419 to 4,255 s each on 4 vCPUs (AMD EPYC, Intel Xeon).", "r²SCAN saddle search and single point, in our DFT code, 4 runs (155 atoms): 387 to 598 s each on 8 vCPUs (AMD EPYC, Intel Xeon).", "single points in HSE06, DD-PBE0, HISS, with the search for lower states, in our DFT code, 6 runs (155 atoms): 43 to 149 s each on one H100.", "HSE06 saddle search and single point, in our DFT code, 3 runs (155 atoms): 32 to 38 s each on one H100.", "r²SCAN relaxation and single point, in our DFT code, 3 runs (155 atoms): 276 to 388 s each on 8 vCPUs (AMD EPYC, Intel Xeon).", "HSE06 relaxation and single point, in our DFT code, 3 runs (155 atoms): 25 to 39 s each on one H100.", "the whole cell's rough r²SCAN force constants, by finite differences, in our DFT code, 4 runs (155 atoms): 156 to 248 s each on one H100."]}